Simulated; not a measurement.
{"formula": "ZnRe2O8·4H2O", "space_group": "P-1", "property": "Bader charges", "method": {"name": "r²SCAN+rVV10, with Bader's analysis of the density", "program": "our DFT code", "known_error": "In our tests on over 100 crystals, our DFT code's and VASP's mean charges of an element differed by 0.01 e in the median, and by about 0.3 e at most, in perchlorates, where our DFT code's match a calculation with all the electrons."}, "notes": ["Sites are numbered by element in the order of the structure's list, and are given only where an element's atoms differ by 0.05 e or more.", "A Bader charge is not an oxidation state: in a salt it's usually smaller, and in an alloy it also counts how the atoms share the space.", "Our own script averages the atoms' charges, and gives any maximum of the density on a bond between two like atoms of a non-metal or metalloid to those atoms.", "The values leave out spin–orbit coupling.", "The remaining notes are on the crystal's structure and ground state.", "In a crystal of molecules, the gap in r²SCAN+rVV10 was typically 35 to 45% narrower than by G₀W₀ in our tests."], "structure": {"cell": {"a": 6.815, "b": 6.341, "c": 6.921, "alpha": 65.8, "beta": 70.1, "gamma": 72.33}, "sites": [["Zn", "1a", 0, 0, 0], ["Re", "2i", 0.4296, 0.672, 0.7091], ["O", "2i", 0.0202, 0.3358, 0.7807], ["O", "2i", 0.1268, 0.0814, 0.1846], ["O", "2i", 0.3044, 0.8993, 0.813], ["O", "2i", 0.3, 0.3236, 0.3861], ["O", "2i", 0.3296, 0.718, 0.4946], ["O", "2i", 0.3841, 0.4077, 0.9119], ["H", "2i", 0.1015, 0.5434, 0.2613], ["H", "2i", 0.1268, 0.3329, 0.6446], ["H", "2i", 0.1992, 0.9561, 0.2916], ["H", "2i", 0.2222, 0.1926, 0.0933]], "relaxed_in": "r²SCAN+rVV10", "starting_structure": "a guess, made by putting other elements into another crystal's structure, and relaxing or resizing it with learned potentials"}, "values": {"mean_charges_e": {"Zn": 1.47, "Re": 2.95, "O": -1.04, "H": 0.64}, "charges_of_unlike_sites_e": {"O1": -1.23, "O2": -1.23, "O3": -0.96, "O4": -0.97, "O5": -0.93, "O6": -0.93}, "mean_basin_volumes_Å3": {"Zn": 8.6, "Re": 11.2, "O": 17.1, "H": 1.8}}, "ground_state": {"method": "r²SCAN+rVV10", "program": "our DFT code", "energy_above_hull_meV_per_atom": 0, "magnetic_order": "none"}, "run_times": {"this_property": ["Our DFT code, r²SCAN+rVV10 single point with Bader charges (23 atoms, 150 k-points): 36 s on 16 vCPUs (Intel Xeon)."]}}